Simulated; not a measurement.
{"series": "Reactions of Ga(C2H5)3 in the gas: exchange at Ga–C2H5", "what_changes": "the other molecule", "about": "These values are gathered from the members' own records, and the series may have further members that aren't given here. A pair of members is compared in the methods that have both. The methods disagree on it if two put it in opposite orders, each by more than any stated margin, and it's otherwise too close to tell if one is within that margin. Signs are counted likewise. A percentage is null where the mean size is within the margin. Agreement between methods doesn't show that they're right.", "quantities": [{"quantity": "the reaction's enthalpy at 298 K, in kJ/mol", "methods_and_checks": ["Single points in def2-TZVPD in PySCF, on ωB97X-D3(BJ) structures (or in a few cases ωB97X-V's) that the learned potential OrbMol-v2 proposed, with harmonic thermal terms. Each is one reaction of free molecules in the gas, which was listed by rule, and the pair may react faster in another way. Against measurements on small molecules, ωB97M-V missed three of our five marks. Its reaction enthalpies are off by 7 kJ/mol on average (8%) in 27 cases with no transition metal, which passed, and by 20 (24%) in 14 with one, which missed. Its 16 rates of abstraction are off threefold on average, which passed. Its 12 other rates are off twentyfold, and their changes between like cases by 106%, which missed. The worst are its only two of transition metals: Ti(NMe2)4 with NH3 is ten million times too slow, for no known reason, and Fe(CO)4 with H2, which changes spin, 20,000 times too fast. Its 20 activation energies are off by 7 kJ/mol (42%), which missed. In that order CCSD(T), which lacks that Ti case, is off by 6%, 16%, elevenfold, eightfold and 21%. Four more cases have no calculated rate. Nearly all the rates are of silanes and germanes, and none is of Mo, W, Ru, Rh or Ir, nor of an exchange between centres, a silylation, an addition to an oxo or a transfer of O."], "members": [{"member": "Ga(C2H5)3 + Al(CH3)3 → Ga(C2H5)2(CH3) + Al(C2H5)(CH3)2", "ωB97M-V": 2.7, "PW6B95-D3(BJ)": 2.4, "PBE0-D3(BJ)": 2.6, "r²SCAN-D4": 3.3}, {"member": "Ga(C2H5)3 + AlCl3 → Ga(C2H5)2Cl + Al(C2H5)Cl2", "note": "Its own record has doubts.", "ωB97M-V": -15.3, "PW6B95-D3(BJ)": -18.7, "PBE0-D3(BJ)": -17.7, "r²SCAN-D4": -14.8}, {"member": "Ga(C2H5)3 + AlH3 → GaH(C2H5)2 + AlH2(C2H5)", "ωB97M-V": -9.5, "PW6B95-D3(BJ)": -10.0, "PBE0-D3(BJ)": -10.0, "r²SCAN-D4": -10.6}, {"member": "Ga(C2H5)3 + BH3 → GaH(C2H5)2 + BH2CH2CH3", "ωB97M-V": -31.1, "PW6B95-D3(BJ)": -31.9, "PBE0-D3(BJ)": -33.4, "r²SCAN-D4": -33.2}, {"member": "Ga(C2H5)3 + CH3C(O)OH → Ga(CH3C(O)O)(C2H5)2 + C2H6", "note": "Its own record has doubts.", "ωB97M-V": -169.5, "PW6B95-D3(BJ)": -173.3, "PBE0-D3(BJ)": -163.0, "r²SCAN-D4": -176.2}, {"member": "Ga(C2H5)3 + CH3CH2OH → Ga(CH3CH2O)(C2H5)2 + C2H6", "ωB97M-V": -93.8, "PW6B95-D3(BJ)": -97.8, "PBE0-D3(BJ)": -90.5, "r²SCAN-D4": -100.9}, {"member": "Ga(C2H5)3 + CH3OH → Ga(C2H5)2(CH3O) + C2H6", "ωB97M-V": -92.5, "PW6B95-D3(BJ)": -96.7, "PBE0-D3(BJ)": -89.3, "r²SCAN-D4": -99.9}, {"member": "Ga(C2H5)3 + CH3SH → Ga(C2H5)2(CH3S) + C2H6", "ωB97M-V": -114.3, "PW6B95-D3(BJ)": -121.5, "PBE0-D3(BJ)": -119.2, "r²SCAN-D4": -122.5}, {"member": "Ga(C2H5)3 + Ga(CH3)3 → Ga(C2H5)2(CH3) + Ga(C2H5)(CH3)2", "ωB97M-V": -0.5, "PW6B95-D3(BJ)": -0.5, "PBE0-D3(BJ)": -0.5, "r²SCAN-D4": -0.5}, {"member": "Ga(C2H5)3 + GeH4 → GaH(C2H5)2 + GeH3CH2CH3", "ωB97M-V": -0.5, "PW6B95-D3(BJ)": -0.4, "PBE0-D3(BJ)": -0.9, "r²SCAN-D4": 0.6}, {"member": "Ga(C2H5)3 + HBr → Ga(C2H5)2Br + C2H6", "ωB97M-V": -169.4, "PW6B95-D3(BJ)": -177.5, "PBE0-D3(BJ)": -172.4, "r²SCAN-D4": -174.4}, {"member": "Ga(C2H5)3 + HCOOH → Ga(C2H5)2(HCOO) + C2H6", "note": "Its own record has doubts.", "ωB97M-V": -165.7, "PW6B95-D3(BJ)": -170.1, "PBE0-D3(BJ)": -159.5, "r²SCAN-D4": -172.8}, {"member": "Ga(C2H5)3 + HCl → Ga(C2H5)2Cl + C2H6", "ωB97M-V": -159.5, "PW6B95-D3(BJ)": -166.8, "PBE0-D3(BJ)": -160.9, "r²SCAN-D4": -165.1}, {"member": "Ga(C2H5)3 + HI → Ga(C2H5)2I + C2H6", "ωB97M-V": -168.0, "PW6B95-D3(BJ)": -178.0, "PBE0-D3(BJ)": -173.9, "r²SCAN-D4": -173.5}, {"member": "Ga(C2H5)3 + In(CH3)3 → Ga(C2H5)2(CH3) + In(C2H5)(CH3)2", "ωB97M-V": 1.0, "PW6B95-D3(BJ)": 0.5, "PBE0-D3(BJ)": 0.7, "r²SCAN-D4": 0.6}, {"member": "Ga(C2H5)3 + N2H4 → Ga(NH2NH)(C2H5)2 + C2H6", "ωB97M-V": -69.4, "PW6B95-D3(BJ)": -72.1, "PBE0-D3(BJ)": -67.6, "r²SCAN-D4": -74.8}, {"member": "Ga(C2H5)3 + PH3 → Ga(C2H5)2(PH2) + C2H6", "ωB97M-V": -66.4, "PW6B95-D3(BJ)": -74.9, "PBE0-D3(BJ)": -75.4, "r²SCAN-D4": -74.8}, {"member": "Ga(C2H5)3 + Si2H6 → Ga(C2H5)2(SiH3) + SiH3CH2CH3", "ωB97M-V": -30.0, "PW6B95-D3(BJ)": -28.6, "PBE0-D3(BJ)": -27.5, "r²SCAN-D4": -27.3}, {"member": "Ga(C2H5)3 + Si2H6 → GaH(C2H5)2 + CH3CH2SiH2SiH3", "ωB97M-V": -12.4, "PW6B95-D3(BJ)": -11.8, "PBE0-D3(BJ)": -13.0, "r²SCAN-D4": -11.4}, {"member": "Ga(C2H5)3 + SiCl(CH3)3 → Ga(C2H5)2Cl + Si(CH2CH3)(CH3)3", "ωB97M-V": -43.4, "PW6B95-D3(BJ)": -46.1, "PBE0-D3(BJ)": -45.0, "r²SCAN-D4": -44.8}, {"member": "Ga(C2H5)3 + SiH2Cl2 → Ga(C2H5)2Cl + SiH2ClCH2CH3", "ωB97M-V": -71.9, "PW6B95-D3(BJ)": -74.6, "PBE0-D3(BJ)": -74.1, "r²SCAN-D4": -73.6}, {"member": "Ga(C2H5)3 + SiH3N(CH3)2 → Ga(N(CH3)2)(C2H5)2 + SiH3CH2CH3", "ωB97M-V": -17.2, "PW6B95-D3(BJ)": -19.3, "PBE0-D3(BJ)": -19.8, "r²SCAN-D4": -23.0}, {"member": "Ga(C2H5)3 + SiH4 → Ga(C2H5)2(SiH3) + C2H6", "ωB97M-V": -30.2, "PW6B95-D3(BJ)": -38.8, "PBE0-D3(BJ)": -41.5, "r²SCAN-D4": -37.6}], "agreement": {"margin": 4.0, "all methods": {"on_each_member's_sign": {"agree": 19, "disagree": 0, "too_close_to_tell": 4}, "on_each_pair's_order": {"agree": 228, "disagree": 0, "too_close_to_tell": 25}}, "PW6B95-D3(BJ) against ωB97M-V": {"on_each_member's_sign": {"agree": 19, "disagree": 0, "too_close_to_tell": 4}, "on_each_pair's_order": {"agree": 230, "disagree": 0, "too_close_to_tell": 23}, "mean_difference": -3.47, "mean_absolute_difference_as_percent_of_the_mean_size": 5.5, "mean_absolute_difference_in_changes_between_members_as_percent_of_their_mean_size": 5.4}, "PBE0-D3(BJ) against ωB97M-V": {"on_each_member's_sign": {"agree": 19, "disagree": 0, "too_close_to_tell": 4}, "on_each_pair's_order": {"agree": 228, "disagree": 0, "too_close_to_tell": 25}, "mean_difference": -1.09, "mean_absolute_difference_as_percent_of_the_mean_size": 4.7, "mean_absolute_difference_in_changes_between_members_as_percent_of_their_mean_size": 6.5}, "r²SCAN-D4 against ωB97M-V": {"on_each_member's_sign": {"agree": 19, "disagree": 0, "too_close_to_tell": 4}, "on_each_pair's_order": {"agree": 231, "disagree": 0, "too_close_to_tell": 22}, "mean_difference": -3.5, "mean_absolute_difference_as_percent_of_the_mean_size": 6.0, "mean_absolute_difference_in_changes_between_members_as_percent_of_their_mean_size": 5.8}}}, {"quantity": "the enthalpy of the fastest path's highest saddle over the free reactants at 298 K, in kJ/mol", "methods_and_checks": ["Single points in def2-TZVPD in PySCF, on ωB97X-D3(BJ) structures (or in a few cases ωB97X-V's) that the learned potential OrbMol-v2 proposed, with harmonic thermal terms. Each is one reaction of free molecules in the gas, which was listed by rule, and the pair may react faster in another way. Against measurements on small molecules, ωB97M-V missed three of our five marks. Its reaction enthalpies are off by 7 kJ/mol on average (8%) in 27 cases with no transition metal, which passed, and by 20 (24%) in 14 with one, which missed. Its 16 rates of abstraction are off threefold on average, which passed. Its 12 other rates are off twentyfold, and their changes between like cases by 106%, which missed. The worst are its only two of transition metals: Ti(NMe2)4 with NH3 is ten million times too slow, for no known reason, and Fe(CO)4 with H2, which changes spin, 20,000 times too fast. Its 20 activation energies are off by 7 kJ/mol (42%), which missed. In that order CCSD(T), which lacks that Ti case, is off by 6%, 16%, elevenfold, eightfold and 21%. Four more cases have no calculated rate. Nearly all the rates are of silanes and germanes, and none is of Mo, W, Ru, Rh or Ir, nor of an exchange between centres, a silylation, an addition to an oxo or a transfer of O."], "members": [{"member": "Ga(C2H5)3 + CH3C(O)OH → Ga(CH3C(O)O)(C2H5)2 + C2H6", "note": "Its own record has doubts.", "ωB97M-V": -38.2, "PW6B95-D3(BJ)": -35.0, "PBE0-D3(BJ)": -45.2, "r²SCAN-D4": -58.1}, {"member": "Ga(C2H5)3 + CH3CH2OH → Ga(CH3CH2O)(C2H5)2 + C2H6", "ωB97M-V": 26.8, "PW6B95-D3(BJ)": 27.9, "PBE0-D3(BJ)": 20.2, "r²SCAN-D4": 8.6}, {"member": "Ga(C2H5)3 + CH3OH → Ga(C2H5)2(CH3O) + C2H6", "ωB97M-V": 29.8, "PW6B95-D3(BJ)": 31.3, "PBE0-D3(BJ)": 22.8, "r²SCAN-D4": 11.0}, {"member": "Ga(C2H5)3 + CH3SH → Ga(C2H5)2(CH3S) + C2H6", "ωB97M-V": 37.7, "PW6B95-D3(BJ)": 29.3, "PBE0-D3(BJ)": 17.1, "r²SCAN-D4": 10.3}, {"member": "Ga(C2H5)3 + GeH4 → GaH(C2H5)2 + GeH3CH2CH3", "ωB97M-V": 124.8, "PW6B95-D3(BJ)": 114.2, "PBE0-D3(BJ)": 111.8, "r²SCAN-D4": 110.2}, {"member": "Ga(C2H5)3 + HBr → Ga(C2H5)2Br + C2H6", "ωB97M-V": 5.2, "PW6B95-D3(BJ)": 0.4, "PBE0-D3(BJ)": -10.3, "r²SCAN-D4": -16.0}, {"member": "Ga(C2H5)3 + HCOOH → Ga(C2H5)2(HCOO) + C2H6", "note": "Its own record has doubts.", "ωB97M-V": -34.2, "PW6B95-D3(BJ)": -31.4, "PBE0-D3(BJ)": -41.6, "r²SCAN-D4": -54.2}, {"member": "Ga(C2H5)3 + HCl → Ga(C2H5)2Cl + C2H6", "ωB97M-V": 9.6, "PW6B95-D3(BJ)": 6.4, "PBE0-D3(BJ)": -4.5, "r²SCAN-D4": -12.1}, {"member": "Ga(C2H5)3 + HI → Ga(C2H5)2I + C2H6", "ωB97M-V": 8.9, "PW6B95-D3(BJ)": 0.7, "PBE0-D3(BJ)": -9.8, "r²SCAN-D4": -13.7}, {"member": "Ga(C2H5)3 + N2H4 → Ga(NH2NH)(C2H5)2 + C2H6", "ωB97M-V": 60.2, "PW6B95-D3(BJ)": 59.7, "PBE0-D3(BJ)": 48.5, "r²SCAN-D4": 39.3}, {"member": "Ga(C2H5)3 + PH3 → Ga(C2H5)2(PH2) + C2H6", "ωB97M-V": 102.6, "PW6B95-D3(BJ)": 90.0, "PBE0-D3(BJ)": 76.1, "r²SCAN-D4": 70.0}, {"member": "Ga(C2H5)3 + Si2H6 → Ga(C2H5)2(SiH3) + SiH3CH2CH3", "ωB97M-V": 125.0, "PW6B95-D3(BJ)": 111.8, "PBE0-D3(BJ)": 109.6, "r²SCAN-D4": 105.8}, {"member": "Ga(C2H5)3 + Si2H6 → GaH(C2H5)2 + CH3CH2SiH2SiH3", "ωB97M-V": 100.9, "PW6B95-D3(BJ)": 89.1, "PBE0-D3(BJ)": 86.7, "r²SCAN-D4": 88.1}, {"member": "Ga(C2H5)3 + SiCl(CH3)3 → Ga(C2H5)2Cl + Si(CH2CH3)(CH3)3", "ωB97M-V": 106.0, "PW6B95-D3(BJ)": 100.2, "PBE0-D3(BJ)": 103.1, "r²SCAN-D4": 102.5}, {"member": "Ga(C2H5)3 + SiH2Cl2 → Ga(C2H5)2Cl + SiH2ClCH2CH3", "ωB97M-V": 76.8, "PW6B95-D3(BJ)": 67.5, "PBE0-D3(BJ)": 68.6, "r²SCAN-D4": 71.5}, {"member": "Ga(C2H5)3 + SiH3N(CH3)2 → Ga(N(CH3)2)(C2H5)2 + SiH3CH2CH3", "ωB97M-V": 48.0, "PW6B95-D3(BJ)": 44.6, "PBE0-D3(BJ)": 44.1, "r²SCAN-D4": 43.2}, {"member": "Ga(C2H5)3 + SiH4 → Ga(C2H5)2(SiH3) + C2H6", "ωB97M-V": 136.7, "PW6B95-D3(BJ)": 124.5, "PBE0-D3(BJ)": 108.4, "r²SCAN-D4": 104.1}], "agreement": {"margin": 4.0, "all methods": {"on_each_member's_sign": {"agree": 14, "disagree": 3}, "on_each_pair's_order": {"agree": 120, "disagree": 2, "too_close_to_tell": 14}}, "PW6B95-D3(BJ) against ωB97M-V": {"on_each_member's_sign": {"agree": 15, "disagree": 0, "too_close_to_tell": 2}, "on_each_pair's_order": {"agree": 127, "disagree": 0, "too_close_to_tell": 9}, "mean_difference": -5.61, "mean_absolute_difference_as_percent_of_the_mean_size": 10.5, "mean_absolute_difference_in_changes_between_members_as_percent_of_their_mean_size": 10.3}, "PBE0-D3(BJ) against ωB97M-V": {"on_each_member's_sign": {"agree": 14, "disagree": 3}, "on_each_pair's_order": {"agree": 125, "disagree": 1, "too_close_to_tell": 10}, "mean_difference": -13.0, "mean_absolute_difference_as_percent_of_the_mean_size": 20.6, "mean_absolute_difference_in_changes_between_members_as_percent_of_their_mean_size": 13.0}, "r²SCAN-D4 against ωB97M-V": {"on_each_member's_sign": {"agree": 14, "disagree": 3}, "on_each_pair's_order": {"agree": 120, "disagree": 1, "too_close_to_tell": 15}, "mean_difference": -18.6, "mean_absolute_difference_as_percent_of_the_mean_size": 29.5, "mean_absolute_difference_in_changes_between_members_as_percent_of_their_mean_size": 14.7}}}]}